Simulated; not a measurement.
{"solid": "MoZn7", "about": "A crystal that was tested as a rival to conductors in their atomic layer deposition. It may be unstable, or no solid at these temperatures. It was relaxed from a database's structure, with no shaking. No other forms were searched, so this needn't be the lowest or the usual one.", "method": "Plane-wave PAW DFT, with no Hubbard U or spin–orbit coupling. rev-vdW-DF2 made the structures, and the other functionals are single points on those. Each energy had a search for lower electronic states, and is extrapolated to no smearing. optB88-vdW is close kin to rev-vdW-DF2, so their agreement shows little, and RPBE has no dispersion, which leaves layered and molecular crystals strained or unbound. Every functional's thermal terms come from rev-vdW-DF2's harmonic phonons (by phonopy), at a fixed volume, with no electronic, magnetic or configurational entropy. Melting, sublimation and other changes of phase are ignored.", "lab_check": "This sort of solid hasn't been checked against measurements here.", "formation_in_eV_an_atom": {"from": "solid Mo and solid Zn", "static_energy": {"rev-vdW-DF2": -0.011, "r²SCAN+rVV10": -0.015, "optB88-vdW": -0.013, "RPBE": -0.004}, "agreement_on_that": "The methods agree on the sign, and range over 0.01 eV an atom, about a mean that is near zero.", "enthalpy_at_298_K": {"rev-vdW-DF2": -0.01, "r²SCAN+rVV10": -0.015, "optB88-vdW": -0.013, "RPBE": -0.004}, "free_energy_at_200_°C": {"rev-vdW-DF2": 0.005, "r²SCAN+rVV10": 0.0, "optB88-vdW": 0.002, "RPBE": 0.011}, "free_energy_at_300_°C": {"rev-vdW-DF2": 0.008, "r²SCAN+rVV10": 0.003, "optB88-vdW": 0.005, "RPBE": 0.014}, "free_energy_at_400_°C": {"rev-vdW-DF2": 0.011, "r²SCAN+rVV10": 0.006, "optB88-vdW": 0.008, "RPBE": 0.017}}, "in_rev-vdW-DF2": {"space_group": "Fm-3m (225)", "volume_in_Å³_an_atom": 14.66, "shortest_distances_in_Å": {"Mo–Zn": 2.747, "Zn–Zn": 2.747}, "structure": {"cell": {"a_Å": 5.495, "b_Å": 5.495, "c_Å": 5.495, "alpha": 60.0, "beta": 60.0, "gamma": 60.0}, "fractional_positions": "Zn 0.5000 0.0000 0.0000; Zn 0.5000 0.5000 0.0000; Zn 0.5000 0.0000 0.5000; Zn 0.0000 0.5000 0.5000; Zn 0.0000 0.0000 0.5000; Zn 0.0000 0.5000 0.0000; Zn 0.5000 0.5000 0.5000; Mo 0.0000 0.0000 0.0000"}, "phonons": {"atoms_in_the_supercell": 48, "highest_in_cm⁻¹_with_no_LO–TO_splitting": 227, "zero_point_energy_in_eV_an_atom": 0.025, "entropy_at_298_K_in_J/K_a_mole_of_formula_units": 304.8}}, "run_times": ["rev-vdW-DF2 relaxation of a crystal (8 atoms): 7 s on 16 vCPUs (AMD EPYC).", "rev-vdW-DF2 single point, with a search for lower electronic states (8 atoms): 15 s on 16 vCPUs (AMD EPYC).", "r²SCAN+rVV10 single point, with a search for lower electronic states (8 atoms): 27 s on 16 vCPUs (AMD EPYC).", "optB88-vdW single point, with a search for lower electronic states (8 atoms): 17 s on 16 vCPUs (AMD EPYC).", "RPBE single point, with a search for lower electronic states (8 atoms): 11 s on 16 vCPUs (AMD EPYC).", "rev-vdW-DF2 forces for phonopy's finite displacements, in the DFT code (48 atoms): 164 s on 16 vCPUs (AMD EPYC)."]}